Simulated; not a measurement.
{"series": "Adsorption of compounds of Ta on hydroxylated bixbyite In₂O₃(111), with 3.4 bridging OH per nm²", "what_changes": "the ligands", "about": "These values are gathered from the members' own records, and the series may have further members that aren't given here. A pair of members is compared in the methods that have both. The methods disagree on it if two put it in opposite orders, each by more than any stated margin, and it's otherwise too close to tell if one is within that margin. Signs are counted likewise. A percentage is null where the mean size is within the margin. Agreement between methods doesn't show that they're right.", "quantities": [{"quantity": "adsorption energy, in eV", "methods_and_checks": ["Plane-wave PAW DFT, with one adsorbate in a periodic slab's cell. A learned potential proposed the poses, r²SCAN+rVV10 relaxed the best, and the other functionals took its lowest structure, which they relaxed again on metals and left as it was elsewhere, so another form may be lower in them. Each value is for the lowest structure found in which the adsorbate stays whole, counted from the clean slab and the free adsorbate, and is negative for binding. A member that reacted in every start, or in effect in its lowest structure, is missing. Reactions weren't searched for and no barrier was calculated, so a member with no remark on a lower product may be only metastable too. Members can also differ in their cell, as each one's coverage shows, and unlike surfaces in their slab's thickness and in how fully they're ended."], "members": [{"member": "TaCl5", "note": "0.6 per nm²; Ta bonded to the surface's O at 1.80 Å, with 1 In–O and 1 O–H bonds of the slab opened; its class is unchecked against measurements", "r²SCAN+rVV10": -3.24, "rev-vdW-DF2": -2.62, "RPBE-D3": -2.52, "HSE06-D3": -3.51, "ωB97M-V": -3.43}, {"member": "Ta(NMe2)5", "note": "0.6 per nm²; Ta bonded to the surface's O at 2.20 Å, hydrogen-bonded, with 1 In–O bond of the slab opened; its class is unchecked against measurements; its own record has a doubt", "r²SCAN+rVV10": -1.42, "rev-vdW-DF2": -1.14, "RPBE-D3": -1.17, "HSE06-D3": -1.52}, {"member": "Ta(NtBu)(NEt2)3", "note": "0.6 per nm²; hydrogen-bonded; its class is unchecked against measurements", "r²SCAN+rVV10": -1.58, "rev-vdW-DF2": -1.21, "RPBE-D3": -1.35, "HSE06-D3": -1.69, "ωB97M-V": -1.6}], "agreement": {"margin": 0.05, "all methods": {"on_each_member's_sign": {"agree": 3, "disagree": 0}, "on_each_pair's_order": {"agree": 3, "disagree": 0}}, "rev-vdW-DF2 against r²SCAN+rVV10": {"on_each_member's_sign": {"agree": 3, "disagree": 0}, "on_each_pair's_order": {"agree": 3, "disagree": 0}, "mean_difference": 0.423, "mean_absolute_difference_as_percent_of_the_mean_size": 20.4, "mean_absolute_difference_in_changes_between_members_as_percent_of_their_mean_size": 18.7}, "RPBE-D3 against r²SCAN+rVV10": {"on_each_member's_sign": {"agree": 3, "disagree": 0}, "on_each_pair's_order": {"agree": 3, "disagree": 0}, "mean_difference": 0.4, "mean_absolute_difference_as_percent_of_the_mean_size": 19.2, "mean_absolute_difference_in_changes_between_members_as_percent_of_their_mean_size": 26.9}, "HSE06-D3 against r²SCAN+rVV10": {"on_each_member's_sign": {"agree": 3, "disagree": 0}, "on_each_pair's_order": {"agree": 3, "disagree": 0}, "mean_difference": -0.16, "mean_absolute_difference_as_percent_of_the_mean_size": 7.7, "mean_absolute_difference_in_changes_between_members_as_percent_of_their_mean_size": 9.3}, "ωB97M-V against r²SCAN+rVV10": {"on_each_member's_sign": {"agree": 2, "disagree": 0}, "on_each_pair's_order": {"agree": 1, "disagree": 0}, "mean_difference": -0.105, "mean_absolute_difference_as_percent_of_the_mean_size": 4.4, "mean_absolute_difference_in_changes_between_members_as_percent_of_their_mean_size": 10.2}}}]}